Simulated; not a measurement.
{"reaction": "Pt(CH3)(cod)I + HI → Pt(cod)I2 + CH4", "what": "Protolysis in the gas: the I of HI takes the place of CH3 on Pt, and that leaves with its H.", "abbreviations": {"cod": "1,5-cyclooctadiene, C8H12"}, "about": "One reaction of two uncharged molecules in the gas. The first is a precursor for atomic layer or chemical vapour deposition, a fragment of one or the product of its earlier exchanges, and the other a co-reactant, etchant, by-product or radical that it may meet. Such reactions run where doses overlap, and are only analogues of those on a surface. The reaction was listed by rule, so the same pair may react faster in another way, and its molecules may never have been made. Each is taken as a monomer, though some, such as BH3 and many of Al's, dimerise. Formulas show which atoms are joined, and no multiple bonds.", "method": {"program": "PySCF 2.15.1, in Gaussian basis sets with density fitting. Elements beyond Kr have scalar-relativistic core potentials, and lighter ones no relativity.", "search": "The learned potential OrbMol-v2 searched each molecule's shapes, conformers and spins. It sought the path from random guesses with the bonds half made, and by drawing the free molecules together, and followed each saddle down on both sides. Isomers of one complex are taken to interconvert freely.", "structures": "The lowest few forms of each molecule and the lowest path's saddles were relaxed in ωB97X-D3(BJ), in def2-TZVP with def2-SVP on C and H. So were that path's intermediates, and the reactants' complex and the deepest one where the potential binds them by over 34 kJ/mol, in one whole spin. That functional also gave the harmonic vibrations (by finite differences), the dipoles, the Mayer bond orders and the Hirshfeld charges, whose free atoms are spherical, spin-restricted Hartree–Fock ones.", "energies": "Single points on those structures in def2-TZVPD, with no counterpoise correction. ωB97M-V is the main method, and each molecule has the spin that is lowest in it. Open shells are unrestricted, and so is a singlet saddle, pair's complex or molecule with a partly filled d shell, where ωB97X-D3(BJ) finds that lower. Those states were tested for stability only in that functional, from which the others start. The d⁰ molecules of Cr, Ru and Os were tested too, unless a doubt says otherwise, but are taken as open shells only where all four functionals prefer that by 8 kJ/mol or more, since exact exchange favours it. Other singlet molecules are restricted and untested. r²SCAN has no exact exchange, and usually puts barriers too low. Spin–orbit coupling is left out, but for the levels of free O, OH and halogen atoms, which are from separate first-order PBE0 runs in our DFT code.", "thermal_terms": "Ideal gases at 1 bar, of rigid rotors with unscaled harmonic vibrations, each in one conformer. The entropy of modes under about 100 cm⁻¹ is damped by Grimme's formula. All the methods share these terms.", "rates": "Transition-state theory from the free reactants over each saddle, with Eckart's tunnelling. That is in series with their meeting, as hard spheres 5 Å across, and with the products' parting, by detailed balance with such a meeting (or for a single product, with its falling apart at kT/h). They're forward rates, in the limit of high pressure, with any complex in a steady state. An error of 10 kJ/mol changes one eightfold at 300 °C. The shared entropies' error can be tenfold too, and isn't in the spread."}, "known_errors": ["Against measurements on small molecules, ωB97M-V missed three of our five marks. Its reaction enthalpies are off by 7 kJ/mol on average (8%) in 27 cases with no transition metal, which passed, and by 20 (24%) in 14 with one, which missed. Its 16 rates of abstraction are off threefold on average, which passed. Its 12 other rates are off twentyfold, and their changes between like cases by 106%, which missed. The worst are its only two of transition metals: Ti(NMe2)4 with NH3 is ten million times too slow, for no known reason, and Fe(CO)4 with H2, which changes spin, 20,000 times too fast. Its 20 activation energies are off by 7 kJ/mol (42%), which missed. In that order CCSD(T), which lacks that Ti case, is off by 6%, 16%, elevenfold, eightfold and 21%. Four more cases have no calculated rate. Nearly all the rates are of silanes and germanes, and none is of Mo, W, Ru, Rh or Ir, nor of an exchange between centres, a silylation, an addition to an oxo or a transfer of O.", "In 47 random cases with a rate, most of them small, a separate search from other random starts gave one over ten times higher in 1 (2%), by 300,000 times, and over ten times lower in 2.", "DFT refines only the potential's lowest saddle for a stage, unless that fails. "], "molecules": {"Pt(CH3)(cod)I": {"spin": "singlet", "reacting_bonds": ["Pt–C 2.05 Å, order 0.92"], "charges_e": ["Pt +0.35"], "dipole_D": 6.89, "symmetry_number": 1}, "HI": {"spin": "singlet", "reacting_bonds": ["H–I 1.61 Å, order 0.99"], "dipole_D": 0.51, "symmetry_number": 1}, "Pt(cod)I2": {"spin": "singlet", "reacting_bonds": ["Pt–I 2.57 Å, order 0.82"], "charges_e": ["Pt +0.32"], "dipole_D": 8.47, "symmetry_number": 2}, "CH4": {"spin": "singlet", "reacting_bonds": ["H–C 1.10 Å, order 1.00"], "dipole_D": 0.0, "symmetry_number": 12}}, "reaction_enthalpy_at_298_K_kJ_mol": {"ωB97M-V": -120.7, "PW6B95-D3(BJ)": -132.5, "PBE0-D3(BJ)": -127.8, "r²SCAN-D4": -123.4, "range": "11.8 kJ/mol, 9% of their mean size", "signs": "agree"}, "of_which_zero_point_kJ_mol": 8.8, "reaction_entropy_at_298_K_J_mol_K": -16.9, "ωB97M-V_reaction_free_energy_at_1_bar_kJ_mol": {"100 °C": -114.1, "200 °C": -111.8, "300 °C": -109.2, "400 °C": -106.4}, "paths": [{"whole_spin": "singlet", "tries": 224, "path": "The lowest found. A lower one may exist.", "stages": [{"saddle_between": "the reactants' complex and the products' complex, by descents on the potential, whose saddle is like this one", "imaginary_mode_cm-1": "1068i", "enthalpy_over_the_free_reactants_at_298_K_kJ_mol": {"ωB97M-V": 59.1, "PW6B95-D3(BJ)": 49.6, "PBE0-D3(BJ)": 37.8, "r²SCAN-D4": 40.3, "range": "21.3 kJ/mol, 46% of their mean size", "signs": "agree"}, "of_which_zero_point_kJ_mol": 1.9, "entropy_at_298_K_J_mol_K": -159.5, "parting": ["Pt–C 2.20 Å, order 0.62", "H–I 1.96 Å, order 0.49"], "forming": ["Pt–I 3.11 Å, order 0.29", "H–C 1.44 Å, order 0.34"], "other_bonds_between_the_two": ["Pt–H 1.85 Å, order 0.19"], "charge_on_the_first_reactants_atoms_e": 0.26, "structure_Å": "Pt 0.00 0.00 0.00; C -1.57 -1.46 -0.51; H -1.78 -0.95 -1.46; H -2.53 -1.48 0.04; H -1.21 -2.48 -0.69; C 1.55 1.22 0.92; H 1.01 1.78 1.70; C 1.39 1.65 -0.40; H 0.74 2.51 -0.56; C 2.37 1.31 -1.52; H 2.45 2.18 -2.19; H 3.37 1.16 -1.09; C 1.92 0.08 -2.33; H 1.19 0.40 -3.09; H 2.77 -0.36 -2.87; C 1.25 -0.98 -1.48; H 0.59 -1.65 -2.04; C 1.66 -1.41 -0.21; H 1.26 -2.37 0.13; C 2.90 -0.92 0.51; H 3.69 -0.70 -0.23; H 3.28 -1.74 1.13; C 2.64 0.30 1.42; H 3.57 0.89 1.56; H 2.33 -0.05 2.41; I -1.90 1.72 0.46; I -0.46 -1.51 2.69; H -1.01 -1.31 0.81"}]}], "rates": {"°C": [100, 200, 300, 400], "log10_rate_constant_cm3_per_molecule_and_s": {"ωB97M-V": [-22.8, -21.0, -19.9, -19.0], "PW6B95-D3(BJ)": [-21.4, -20.0, -19.0, -18.3], "PBE0-D3(BJ)": [-19.8, -18.7, -17.9, -17.4], "r²SCAN-D4": [-20.1, -19.0, -18.2, -17.6], "range": [3.0, 2.3, 2.0, 1.6]}, "ωB97M-V_log10_chance_per_collision": [-13.1, -11.4, -10.3, -9.5], "ωB97M-V_limited_at_300_°C_by": "a saddle", "ωB97M-V_tunnelling_factor_at_the_highest_saddle": [2.2, 1.6, 1.4, 1.3]}, "run_times": ["search over shapes, conformers and spins, with the learned potential OrbMol-v2 (26 atoms): 118 s on 16 vCPUs (Intel Xeon).", "ωB97X-D3(BJ) relaxations and vibrations, and single points in four functionals, in PySCF (26 atoms): 4,208 s on 8 vCPUs (AMD EPYC).", "search over shapes, conformers and spins, with the learned potential OrbMol-v2, 3 runs (2 to 23 atoms): 7 to 73 s each on 4 vCPUs (Intel Xeon).", "ωB97X-D3(BJ) relaxations and vibrations, and single points in four functionals, in PySCF, 2 runs (2 to 5 atoms): 11 to 15 s each on 4 vCPUs (AMD EPYC).", "ωB97X-D3(BJ) relaxations and vibrations, and single points in four functionals, in PySCF (23 atoms): 2,867 s on 16 vCPUs (Intel Xeon).", "search for a reaction's path, with the learned potential OrbMol-v2, 2 runs (28 atoms): 1,851 to 2,357 s each on 16 vCPUs (AMD EPYC).", "ωB97X-D3(BJ) saddle search and vibrations, and single points in four functionals, in PySCF (28 atoms): 3,691 s on 16 vCPUs (AMD EPYC)."]}